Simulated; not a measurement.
{"formula": "Fr3PaTe8", "space_group": "I-42m", "property": "orbital make-up of the electronic states", "method": {"name": "r²SCAN+rVV10, with Löwdin's projections of the states", "program": "our DFT code", "known_error": "In our tests on 61 crystals, our DFT code and VASP agreed within 0.05 eV on a centre and 1 point on a share nine times in ten, but another choice of orbitals often changes a share by 10 to 60% of itself, and typically moves a centre by 0.1 eV, or by 0.3 for an early metal's d and 0.7 for a metal's p."}, "notes": ["Our DFT code projects the states on free atoms' orbitals, made orthogonal by Löwdin's method, and our own script averages over energy, so counts and shares are approximate.", "A shell's centre is the mean energy of the middle 80% of its filled states, over all its element's atoms, and its marks are the means around their 10% and 90% points. Its count includes its share of the bonds, so a formally empty shell has one too.", "Energies are from the valence-band top, and states are counted down to −12 eV, or −17 for Pa 6d, Te 5s and Te 5p. A shell may have gaps between its marks, so its centre is a mean and needn't be a level. Weight in a distant band can pull a mark far out, and the centre too.", "In reality the 5f states of Pa are much changed by spin–orbit coupling and by correlation, which are left out, so their figures are only a rough guide.", "The shares of the highest filled and the lowest empty state are means over any states that are degenerate with them. Those within 0.3 eV can differ, since a flatter band nearby can outweigh that state.", "The rest of the states lies in shells that aren't named, such as most elements' outer s, or in no orbital, as between the atoms. Most metals' empty p shells aren't projected on, so their neighbours' counts and shares take in part of that weight.", "The d shell of Pa is wide enough to take in part of the neighbours' states, so its weight in the filled states can be too high.", "These states are calculated without spin–orbit coupling, which would split Te 5p.", "The remaining notes are on the crystal's structure and ground state.", "Nearly all the compounds of Fr from which the hull is built are copies of like elements' compounds, so a missing competing phase is likelier than usual.", "Few compounds of Pa have been made, so a missing competing phase is likelier than usual.", "Without spin–orbit coupling, a narrow gap in r²SCAN+rVV10 of a compound of Sb, Te, Hg or Tl can be too wide as well as too narrow.", "With spin–orbit coupling a gap in r²SCAN+rVV10 is usually too narrow, so it needn't be nearer the real one than the gap without."], "values": {"filled_shells": {"Pa 6d": {"electrons_per_atom": 3.0, "centre_eV": null, "lower_mark_eV": null, "upper_mark_eV": -1.3}, "Pa 5f": {"electrons_per_atom": 1.7, "centre_eV": -1.2, "lower_mark_eV": -3.1, "upper_mark_eV": -0.5}, "Te 5s": {"electrons_per_atom": 1.8, "centre_eV": -10.71, "lower_mark_eV": -12.1, "upper_mark_eV": -7.8}, "Te 5p": {"electrons_per_atom": 4.3, "centre_eV": -2.15, "lower_mark_eV": -4.5, "upper_mark_eV": -0.6}}, "shares_within_0.3_eV_of_the_valence_band_top_percent": {"Te 5p": 95, "Pa 5f": 2, "Pa 6d": 1, "the rest": 3}, "shares_within_0.3_eV_of_the_conduction_band_bottom_percent": {"Pa 5f": 78, "Te 5p": 17, "Pa 6d": 1, "Te 5s": 1, "the rest": 3}, "shares_of_the_highest_filled_state_percent": {"Te 5p": 96, "Pa 5f": 2, "the rest": 2}, "shares_of_the_lowest_empty_state_percent": {"Pa 5f": 54, "Te 5p": 37, "Pa 6d": 2, "the rest": 7}}, "structure": {"cell": {"a": 9.883, "c": 11.13}, "sites": [["Fr", "2a", 0, 0, 0], ["Fr", "4d", 0, 0.5, 0.25], ["Pa", "2b", 0, 0, 0.5], ["Te", "8i", 0.1365, 0.1365, 0.2868], ["Te", "8i", 0.2228, 0.2228, 0.5094]], "relaxed_in": "r²SCAN+rVV10", "starting_structure": "a guess, made by putting other elements into another crystal's structure, with its cell estimated from like compounds, by learned potentials and a fit to DFT's volumes"}, "ground_state": {"method": "r²SCAN+rVV10", "program": "our DFT code", "energy_above_hull_meV_per_atom": 3, "magnetic_order": "none"}, "notes_on_the_results": {"notes": ["Part of Pa 6d lies far down, among the s bands, which pull its lower mark down to −10.8 eV, and can pull its centre too, which comes out at −3.61 eV, so neither is given as a value."]}, "run_times": {"this_property": ["Our DFT code, r²SCAN+rVV10 single point with density of states (12 atoms, 4×4×4 k-mesh, 8×8×8 k-mesh for the density of states): 82 s on 16 vCPUs (Intel Xeon)."]}}